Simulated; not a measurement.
{"formula": "Ba2NpS6", "space_group": "P4_2/nmc", "property": "orbital make-up of the electronic states", "method": {"name": "r²SCAN+rVV10, with Löwdin's projections of the states", "program": "our DFT code", "known_error": "In our tests on 61 crystals, our DFT code and VASP agreed within 0.05 eV on a centre and 1 point on a share nine times in ten, but another choice of orbitals often changes a share by 10 to 60% of itself, and typically moves a centre by 0.1 eV, or by 0.3 for an early metal's d and 0.7 for a metal's p."}, "notes": ["Our DFT code projects the states on free atoms' orbitals, made orthogonal by Löwdin's method, and our own script averages over energy, so counts and shares are approximate.", "A shell's centre is the mean energy of the middle 80% of its filled states, over all its element's atoms, and its marks are the means around their 10% and 90% points. Its count includes its share of the bonds, so a formally empty shell has one too.", "Energies are from the valence-band top, and states are counted down to −12 eV, or −17 for Ba 5p, Np 6d and S 3p. A shell may have gaps between its marks, so its centre is a mean and needn't be a level. Weight in a distant band can pull a mark far out, and the centre too.", "In reality the 5f states of Np are much changed by spin–orbit coupling and by correlation, which are left out, so their figures are only a rough guide.", "The shares of the highest filled and the lowest empty state are means over any states that are degenerate with them. Those within 0.3 eV can differ, since a flatter band nearby can outweigh that state.", "The rest of the states lies in shells that aren't named, such as most elements' outer s, or in no orbital, as between the atoms. Most metals' empty p shells aren't projected on, so their neighbours' counts and shares take in part of that weight.", "The empty d shell of Ba is projected on for the shares, and not for the counts.", "The d shells of Ba and Np are wide enough to take in part of the neighbours' states, so their weight in the filled states can be too high.", "These states are calculated without spin–orbit coupling, which would split Ba 5p.", "The remaining notes are on the crystal's structure and ground state.", "A partly filled 5f shell has several states in r²SCAN, and a calculation can end in one that is up to 0.1 eV per atom above the lowest, with another gap and another ranking of the magnetic orders.", "The ground state's moments on neptunium are the spins alone, without the orbital moments that spin–orbit coupling brings. The real moments on neptunium, and their order, may be quite different, or they may vanish.", "r²SCAN puts the filled 5f levels of neptunium too high and the empty ones too low, so the real gap may be much wider than r²SCAN's.", "r²SCAN+rVV10 can choose the wrong magnetic order, or give one to a crystal that really has none."], "caution": "The crystal's structure or ground state is in some doubt; see the notes after the results.", "values": {"filled_shells": {"Ba 5p": {"electrons_per_atom": 6.0, "centre_eV": -12.57, "lower_mark_eV": -13.0, "upper_mark_eV": -11.5}, "Np 6d": {"electrons_per_atom": 2.5, "centre_eV": null, "lower_mark_eV": null, "upper_mark_eV": -1.6}, "Np 5f": {"electrons_per_atom": 4.0, "centre_eV": -0.91, "lower_mark_eV": -2.3, "upper_mark_eV": -0.2}, "S 3p": {"electrons_per_atom": 4.7, "centre_eV": -2.67, "lower_mark_eV": -5.5, "upper_mark_eV": -0.7}}, "shares_within_0.3_eV_of_the_valence_band_top_percent": {"Np 5f": 54, "S 3p": 40, "Ba 5d": 2, "Np 6d": 1, "the rest": 2}, "shares_within_0.3_eV_of_the_conduction_band_bottom_percent": {"Np 5f": 86, "S 3p": 8, "Ba 5d": 3, "Np 6d": 2, "the rest": 2}, "shares_of_the_highest_filled_state_percent": {"Np 5f": 48, "S 3p": 45, "Ba 5d": 3, "Np 6d": 3, "the rest": 1}, "shares_of_the_lowest_empty_state_percent": {"Np 5f": 96, "Ba 5d": 2, "the rest": 1}, "other_spins_edge_below_the_valence_band_top_eV": 0.26, "other_spins_edge_above_the_conduction_band_bottom_eV": 0.57, "top_and_bottom_have_opposite_spins": false}, "structure": {"origin_choice": 2, "cell": {"a": 5.427, "c": 15.737}, "sites": [["Ba", "4c", 0.75, 0.25, 0.116], ["Np", "2a", 0.75, 0.25, 0.75], ["S", "4d", 0.25, 0.25, 0.2275], ["S", "8g", 0.25, 0.559, 0.4163]], "relaxed_in": "r²SCAN+rVV10", "starting_structure": "a guess, made by putting other elements into another crystal's structure, and relaxing or resizing it with learned potentials"}, "ground_state": {"method": "r²SCAN+rVV10", "program": "our DFT code", "energy_above_hull_meV_per_atom": 0, "magnetic_order": "ferromagnetic", "kind_of_order_is_decided_in_this_method": false}, "notes_on_the_results": {"notes": ["Part of Np 6d lies far down, among the s bands, which pull its lower mark down to −12.8 eV, and can pull its centre too, which comes out at −4.74 eV, so neither is given as a value.", "The highest energy at which Ba 5p holds most of the states is −12.29 eV, and the next band begins 0.30 eV above that.", "The remaining notes are on the crystal's structure and ground state.", "The magnetic order is undecided, since the lowest states are too close to rank with confidence."]}, "run_times": {"this_property": ["Our DFT code, r²SCAN+rVV10 single point with density of states, 2 runs (18 atoms, 108 k-points, 400-point k-mesh for the density of states, spin-polarised): 3.0 to 4.8 min each on 16 vCPUs (Intel Xeon).", "Of these, the runs added for the analysis of the shells (methods run: r²SCAN+rVV10) used 48 vCPU-minutes.", "Of these, the runs added for the analysis of the band edges (methods run: r²SCAN+rVV10) used 77 vCPU-minutes.", "A calculation may also rest on runs that weren't added for it."]}}